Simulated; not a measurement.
{"material": "C2/c Y₂MoO₆(010) on P6₃mc BeO(10-10)", "family": "junctions of semiconductors and insulators", "design": {"substrate": "BeO", "film": "Y2MoO6", "fit": 1}, "method": "One abrupt interface between two stoichiometric slabs in vacuum, at 0 K, with the film strained to the substrate. Indices are on the axes of each space group's standard setting. Each crystal was relaxed beforehand in r²SCAN+rVV10 in VASP. The learned potential PET-MAD ranked its faces and endings, and with D3 chose the arrangement, and but for magnetic metals and some other magnets set the film's thinning and inner displacements and each slab's far face, which DFT holds as they are. r²SCAN+rVV10 in our DFT code (PAW, 480 eV, dipole correction) relaxed up to 6 Å on each side of the interface, and the same atoms of each slab alone, for up to three pairs of endings. The values are those of the pair with the highest work of separation less the cost of its two cuts, which is the potential's less what the bare slabs gain in DFT. Band edges are those of the unstrained bulk crystals in HSE06, plus any spin–orbit shift from r²SCAN in VASP, lined up by the atoms' potentials in each slab's middle, and followed to the interface along any field there.", "check_against_measurements": {"summary": "The valence offsets were compared with published measurements on 103 pairs, whatever face was measured, and the conduction offsets on 40, many of them derived from measured gaps. They were 0.91 and 0.93 eV off (root mean square). Half of the valence offsets were within 0.38 eV, but 19 missed by over 1 eV, and the worst by 3.9 eV. Sorted afterwards, those with a face that is said to be made neutral by a partly filled plane, or with a warning of a field, did no better than predicting no change, and those with a gap of over 6 eV were about 1.2 eV off. The work and the dipole are unchecked. About a fifth of the library was added after this comparison: most of its magnets, ordered alloys and semimetals, every crystal of over 24 atoms, and those with Pr, Nd or a noble gas.", "properties": {"valence offset": {"bar": "missed, with a mean error in a change of 0.92 eV, against a bar of 0.35 and 1.76 for predicting no change", "least_change_taken_as_resolved": "0.95 eV"}, "conduction offset": {"bar": "missed, with a mean error in a change of 0.70 eV, against a bar of 0.35 and 1.42 for predicting no change", "least_change_taken_as_resolved": "0.95 eV"}}}, "warnings": ["Only those faces of Y₂MoO₆ that have small cells were tried, so it may have one of lower energy.", "Nothing tests how far the two crystals would react in time, or whether this interface could be grown. Other faces, endings or oxygen contents can give very different values."], "caution": "Some of these results are doubtful; see the notes after them.", "substrate": {"formula": "BeO", "space_group": "P6_3mc", "lattice_lengths_A": [2.689, 2.689, 4.366], "face": "(10-10)", "cells_in_the_ending": 1, "outer_planes_before_relaxing": "BeO, BeO at 0.8 Å, BeO at 2.3 Å", "on_the_relaxed_bare_face": "each element's outermost atom lies at a depth of 0.0 Å for O and 0.2 Å for Be", "hse06_gap_eV": 9.59, "r2scan_rvv10_gap_without_spin_orbit_coupling_eV": 8.51, "spin_orbit_coupling_included": false, "bare_ionisation_energy_eV": 8.48, "bare_electron_affinity_eV": -1.11}, "film": {"formula": "Y2MoO6", "space_group": "C2/c", "lattice_lengths_A": [16.307, 10.98, 5.335], "face": "(010)", "cells_in_the_ending": 1, "outer_planes_before_relaxing": "O, O₃ at 0.5 Å, O₂ at 0.8 Å, Y₃ at 1.4 Å (the cut goes through a plane of O₄, and leaves it partly filled, with O)", "on_the_relaxed_bare_face": "each element's outermost atom lies at a depth of 0.0 Å for O, 0.9 Å for Y and 1.2 Å for Mo", "note": "The lattice lengths are the unstrained crystal's, and the bare levels the strained film's.", "hse06_gap_eV": 3.33, "r2scan_rvv10_gap_without_spin_orbit_coupling_eV": 2.3, "spin_orbit_coupling_included": true, "bare_ionisation_energy_eV": 7.71, "bare_electron_affinity_eV": 4.38}, "fit": "1 cell of Y₂MoO₆(010) on 7 of BeO(10-10), with [001] along [1-21-3], in 82.2 Å² and 340 atoms; the film is strained by +3.5% and −3.9% in the plane and +0.5% along its normal", "values": {"valence_offset_eV": 0.07, "conduction_offset_eV": -6.2, "work_of_separation_J_per_m2": 1.22, "shortest_distance_across_A": 1.6, "interface_dipole_eV": -0.71, "alignment": "between types I and II, as the two valence edges are nearly level"}, "standard_errors": {"work_of_separation_J_per_m2": 0.07, "valence_offset_eV": 0.13, "conduction_offset_eV": 0.13, "interface_dipole_eV": 0.18, "shortest_distance_across_A": 0.02}, "definitions": {"valence_offset_eV": "The film's valence edge less the substrate's.", "conduction_offset_eV": "The film's conduction edge less the substrate's.", "work_of_separation_J_per_m2": "The energy to part the interface into two relaxed slabs, with the film still strained.", "shortest_distance_across_A": "The shortest distance between an atom of the substrate and one of the film.", "interface_dipole_eV": "How far joining raises the film's levels against the substrate's, from where a common vacuum level puts them.", "standard_errors": "Rough allowances for tied endings, a field in a slab, charge in r²SCAN's bands or a semimetal's gap on the k-mesh. They aren't statistical, and leave out the method's own error."}, "search": ["the learned potential PET-MAD, with D3's dispersion, relaxed 30 placings of 2 pairs of endings, and has a work of separation of 1.29 J/m² for this one", "BeO ends, before relaxing and in one cell of its face, in BeO, BeO at 0.8 Å, BeO at 2.3 Å", "Y₂MoO₆ ends, before relaxing and in one cell of its face, in O, O₃ at 0.5 Å, O₂ at 0.8 Å, Y₃ at 1.4 Å (the cut goes through a plane of O₄, and leaves it partly filled, with O)"], "other_endings": ["in the same DFT with Y₂MoO₆ ending in O₄, O₂ at 0.4 Å, Y₃ at 1.0 Å, YMo₂ at 1.3 Å, which ranks 0.00 J/m² behind: valence offset +0.32 eV, conduction offset −5.94 eV, dipole −0.34 eV and work of separation 1.07 J/m², with a bare ionisation energy of 7.82 eV for Y₂MoO₆ and O–Be nearest across (its joined cell's furthest atom, of O, moved 1.98 Å; less sure, for a rearranged joined cell)", "another pair of endings ties with the first, in this ranking or in the potential's alone, so its values could have come first"], "bonding": "shortest distance across 1.60 Å (O–Be, the film's atom first); contacts within 1.17 times their covalent radii and 0.7 Å of both atoms' shortest: O–Be 6.1 per nm² at 1.60–1.85 Å, Y–O 4.9 per nm² at 2.34–2.89 Å, Y–Be 3.7 per nm² at 2.87–3.26 Å", "structure": {"cell_A": [[2.689, 4.366, 0.0], [-13.443, 8.732, 0.0], [0.0, 0.0, 51.2]], "symbols": "Be O Be O Be O Be O Be O Be O Be O Be O Be O Be O Be O Be O Be O Be O Be O Be O Be O Be O Be O Be O Be O Be O Be O Be O Be O Be O Be O Be O Be O Be O Be O Be O Be O Be O Be O Be O Be O Be O Be O Be O Be O Be O Be O Be O Be O Be O Be O Be O Be O Be O Be O Be O Be O Be O Be O Be O Be O Be O Be O Be O Be O Be O Be O Be O Be O Be O Be O Be O Be O Be O Be O Be O Be O Be O Be O Be O Be O Be O Be O Be O Be O Be O Be O Be O Be O Be O Be O Be O Be O Be O Be O Be O Be O Be O Be O Be O Be O Be O O O O O O O Y Y Y Y Mo Mo O O O O O O O O O O O O Mo Mo Y Y Y Y O O O O O O O O O O O O Y Y Y Y Mo Mo O O O O O O O O O O O O Mo Mo Y Y Y Y O O O O O O O O O O O O Y Y Y Y Mo Mo O O O O O O O O O O O O Mo Mo Y Y Y Y O O O O O O O O O O O O Y Y Y Y Mo Mo O O O O O O O O O O O O Mo Mo Y Y Y Y O O O O O O", "substrate_atoms": 196, "positions_from_the_learned_potential_A": [[-10.76, 8.59, 7.0], [-10.76, 7.11, 6.78], [-9.41, 10.93, 7.42], [-9.41, 9.27, 7.48], [-12.1, 8.72, 9.11], [-9.41, 11.45, 9.07], [-8.07, 10.93, 9.83], [-8.07, 9.27, 9.83], [-10.75, 8.73, 11.39], [-10.75, 7.08, 11.39], [-9.41, 10.92, 12.16], [-9.41, 9.27, 12.16], [-12.1, 8.73, 13.72], [-9.41, 11.45, 13.72], [-8.07, 10.92, 14.49], [-8.07, 9.27, 14.49], [-10.75, 8.73, 16.04], [-10.75, 7.08, 16.04], [-9.41, 10.92, 16.82], [-9.41, 9.27, 16.82], [-12.08, 8.74, 18.4], [-9.41, 11.46, 18.37], [-10.74, 10.92, 19.18], [-10.75, 9.28, 19.19], [-10.73, 8.74, 20.82], [-10.68, 7.09, 20.66], [-9.3, 10.93, 21.45], [-9.39, 9.28, 21.57], [-8.07, 8.59, 7.0], [-8.07, 7.11, 6.78], [-9.41, 6.56, 7.42], [-6.72, 9.27, 7.48], [-9.41, 8.72, 9.11], [-9.41, 7.09, 9.07], [-8.07, 6.56, 9.83], [-5.38, 9.27, 9.83], [-8.07, 8.73, 11.39], [-8.07, 7.08, 11.39], [-9.41, 6.55, 12.16], [-6.72, 9.27, 12.16], [-9.41, 8.73, 13.72], [-9.41, 7.08, 13.72], [-8.07, 6.55, 14.49], [-5.38, 9.27, 14.49], [-8.07, 8.73, 16.04], [-8.07, 7.08, 16.04], [-9.41, 6.55, 16.82], [-6.72, 9.27, 16.82], [-9.43, 8.73, 18.39], [-9.41, 7.08, 18.35], [-8.06, 10.9, 19.13], [-8.1, 9.25, 19.13], [-8.08, 8.68, 20.74], [-8.05, 7.02, 20.69], [-9.38, 6.36, 21.35], [-6.74, 9.18, 21.31], [-5.38, 4.23, 7.0], [-2.69, 7.11, 6.78], [-4.03, 6.56, 7.42], [-4.04, 4.9, 7.48], [-4.03, 8.72, 9.11], [-4.03, 7.09, 9.07], [-2.69, 6.56, 9.83], [-2.69, 4.9, 9.83], [-5.38, 4.37, 11.39], [-2.69, 7.08, 11.39], [-4.03, 6.55, 12.16], [-4.03, 4.9, 12.16], [-4.03, 8.73, 13.72], [-4.03, 7.08, 13.72], [-2.69, 6.55, 14.49], [-2.69, 4.9, 14.49], [-5.38, 4.37, 16.04], [-2.69, 7.08, 16.04], [-4.03, 6.55, 16.82], [-4.03, 4.9, 16.82], [-4.04, 8.73, 18.36], [-4.03, 7.07, 18.34], [-5.41, 6.53, 19.05], [-5.37, 4.89, 19.11], [-5.4, 4.36, 20.74], [-2.69, 7.07, 20.59], [-4.03, 6.4, 20.97], [-4.05, 4.97, 21.46], [-5.38, 8.59, 7.0], [-5.38, 7.11, 6.78], [-6.72, 6.56, 7.42], [-6.72, 4.9, 7.48], [-6.72, 8.72, 9.11], [-6.72, 7.09, 9.07], [-5.38, 6.56, 9.83], [-5.38, 4.9, 9.83], [-5.38, 8.73, 11.39], [-5.38, 7.08, 11.39], [-6.72, 6.55, 12.16], [-6.72, 4.9, 12.16], [-6.72, 8.73, 13.72], [-6.72, 7.08, 13.72], [-5.38, 6.55, 14.49], [-5.38, 4.9, 14.49], [-5.38, 8.73, 16.04], [-5.38, 7.08, 16.04], [-6.72, 6.55, 16.82], [-6.72, 4.9, 16.82], [-6.74, 8.74, 18.38], [-6.74, 7.08, 18.35], [-8.08, 6.52, 19.12], [-5.38, 9.25, 19.09], [-5.4, 8.7, 20.69], [-5.38, 7.04, 20.6], [-6.69, 6.4, 21.34], [-6.75, 4.82, 21.4], [-2.69, 4.23, 7.0], [-2.69, 2.74, 6.78], [-1.35, 6.56, 7.42], [-1.35, 4.9, 7.48], [-4.03, 4.35, 9.11], [-4.03, 2.72, 9.07], [-2.69, 2.19, 9.83], [-0.0, 4.9, 9.83], [-2.69, 4.37, 11.39], [-2.69, 2.72, 11.39], [-1.34, 6.55, 12.16], [-1.34, 4.9, 12.16], [-4.03, 4.37, 13.72], [-4.03, 2.72, 13.72], [-2.69, 2.18, 14.49], [-0.0, 4.9, 14.49], [-2.69, 4.37, 16.04], [-2.69, 2.72, 16.04], [-1.34, 6.55, 16.82], [-1.34, 4.9, 16.82], [-4.02, 4.37, 18.37], [-4.01, 2.72, 18.34], [-2.66, 6.54, 19.05], [-2.68, 4.9, 19.15], [-2.68, 4.38, 20.81], [-2.75, 2.73, 20.71], [-1.44, 6.48, 21.4], [-1.32, 4.92, 21.53], [-10.76, 12.96, 7.0], [-10.76, 11.48, 6.78], [1.34, 2.2, 7.42], [-12.1, 9.27, 7.48], [1.34, 4.35, 9.11], [1.34, 2.72, 9.07], [-10.76, 10.93, 9.83], [-10.75, 9.27, 9.83], [-10.75, 13.1, 11.39], [-10.75, 11.45, 11.39], [-12.1, 10.92, 12.16], [-12.1, 9.27, 12.16], [1.34, 4.37, 13.72], [1.34, 2.72, 13.72], [-10.75, 10.92, 14.49], [-10.75, 9.27, 14.49], [-10.75, 13.1, 16.04], [-10.75, 11.45, 16.04], [-12.1, 10.92, 16.82], [-12.1, 9.27, 16.82], [1.35, 4.38, 18.39], [1.35, 2.73, 18.39], [0.02, 2.2, 19.18], [0.0, 0.56, 19.16], [0.02, 0.06, 20.72], [-10.72, 11.5, 20.73], [-12.04, 10.97, 21.58], [-12.11, 9.34, 21.52], [-0.0, 4.23, 7.0], [-0.0, 2.74, 6.78], [-1.35, 2.2, 7.42], [1.34, 4.9, 7.48], [-1.34, 4.35, 9.11], [-1.35, 2.72, 9.07], [-0.0, 2.19, 9.83], [-0.0, 0.54, 9.83], [-0.0, 4.37, 11.39], [-0.0, 2.72, 11.39], [-1.34, 2.18, 12.16], [1.34, 4.9, 12.16], [-1.34, 4.37, 13.72], [-1.34, 2.72, 13.72], [-0.0, 2.18, 14.49], [-0.0, 0.53, 14.49], [-0.0, 4.37, 16.04], [-0.0, 2.72, 16.04], [-1.34, 2.18, 16.82], [1.34, 4.9, 16.82], [-1.33, 4.37, 18.39], [-1.34, 2.72, 18.39], [-2.69, 2.19, 19.14], [0.01, 4.91, 19.17], [0.01, 4.41, 20.79], [-0.02, 2.77, 20.79], [-1.41, 2.14, 21.32], [1.38, 4.98, 21.53], [-10.16, 9.58, 44.42], [0.05, 1.61, 44.32], [-3.91, 5.08, 44.31], [-5.11, 8.35, 44.32], [-1.11, 5.44, 44.08], [-7.87, 7.77, 44.14], [-11.58, 10.79, 43.43], [-1.66, 1.53, 43.2], [-10.06, 7.8, 43.41], [-5.9, 4.59, 43.05], [-2.6, 5.24, 43.14], [-6.45, 8.23, 43.19], [-2.18, 3.61, 42.42], [-6.95, 9.87, 42.61], [-2.58, 6.91, 42.35], [-6.46, 6.62, 42.22], [1.62, 4.01, 42.15], [-11.2, 9.16, 41.99], [-4.23, 4.98, 41.69], [-4.88, 8.56, 41.68], [-0.11, 2.15, 41.49], [-9.4, 11.08, 41.59], [-0.34, 5.47, 41.31], [-9.0, 7.97, 41.44], [-0.04, 3.79, 40.69], [-9.46, 9.58, 40.66], [-12.85, 8.82, 40.62], [-3.71, 3.23, 40.42], [-8.39, 5.84, 40.45], [-4.74, 6.72, 40.33], [-1.52, 3.8, 39.68], [-7.93, 9.61, 39.71], [1.3, 3.71, 39.51], [-10.79, 9.69, 39.47], [-2.8, 7.05, 39.34], [-6.66, 6.38, 39.33], [-5.32, 8.55, 38.93], [-4.16, 4.86, 38.92], [-9.46, 11.9, 38.78], [-0.02, 1.52, 38.78], [-9.3, 7.38, 38.56], [-0.18, 6.04, 38.56], [-6.09, 4.53, 37.94], [-7.09, 8.01, 37.82], [-2.4, 5.41, 37.82], [-11.46, 11.08, 37.63], [-10.81, 7.41, 37.59], [-1.36, 1.64, 37.59], [-7.81, 10.14, 36.88], [-1.66, 3.29, 36.88], [-10.68, 8.98, 36.7], [1.2, 4.44, 36.7], [-6.37, 6.27, 36.52], [-3.11, 7.15, 36.51], [-9.83, 11.52, 36.22], [0.35, 1.9, 36.22], [-5.52, 8.81, 36.04], [-3.96, 4.61, 36.03], [-8.39, 7.66, 35.85], [-1.09, 5.77, 35.85], [-8.08, 6.01, 35.15], [-4.09, 3.05, 35.14], [-4.74, 6.71, 35.1], [-9.12, 9.78, 34.91], [-0.37, 3.64, 34.91], [-12.81, 8.89, 34.79], [-6.9, 10.4, 34.17], [-2.58, 3.02, 34.17], [-6.75, 5.89, 33.95], [-2.73, 7.53, 33.95], [-10.88, 9.23, 33.81], [1.4, 4.19, 33.81], [0.06, 2.01, 33.41], [-9.54, 11.41, 33.41], [-4.08, 5.35, 33.26], [-5.4, 8.07, 33.26], [-1.23, 5.2, 33.04], [-8.24, 8.22, 33.04], [-11.46, 11.08, 32.42], [-1.71, 1.46, 32.3], [-10.46, 7.6, 32.3], [-6.08, 4.53, 32.11], [-2.74, 5.23, 32.07], [-6.73, 8.19, 32.07], [-2.43, 3.59, 31.36], [-7.04, 9.84, 31.36], [-2.61, 6.79, 31.18], [-6.86, 6.63, 31.18], [1.7, 4.09, 31.0], [-11.18, 9.34, 30.99], [-4.46, 4.97, 30.7], [-5.02, 8.45, 30.7], [-0.14, 2.26, 30.52], [-9.34, 11.16, 30.51], [-0.32, 5.47, 30.33], [-9.16, 7.95, 30.34], [-0.01, 3.83, 29.63], [-9.47, 9.59, 29.62], [-12.81, 8.89, 29.58], [-3.74, 3.23, 29.39], [-8.43, 5.83, 29.39], [-4.74, 6.71, 29.27], [-1.52, 3.86, 28.65], [-7.96, 9.57, 28.65], [1.32, 3.7, 28.43], [-10.8, 9.71, 28.43], [-2.83, 7.1, 28.28], [-6.67, 6.41, 28.29], [-5.28, 8.61, 27.86], [-4.13, 4.89, 27.85], [-9.47, 11.87, 27.74], [-0.11, 1.51, 27.67], [-9.37, 7.42, 27.5], [-0.17, 6.02, 27.59], [-6.05, 4.59, 26.89], [-7.1, 8.08, 26.9], [-2.31, 5.42, 26.83], [-11.56, 10.98, 26.59], [-10.87, 7.38, 26.5], [-1.44, 1.54, 26.48], [-7.72, 10.15, 25.75], [-1.82, 3.27, 25.83], [-10.8, 8.93, 25.54], [1.16, 4.21, 25.74], [-6.0, 6.49, 25.52], [-2.67, 7.29, 25.49], [-9.91, 11.41, 25.28], [0.05, 1.73, 25.1], [-4.97, 8.96, 24.77], [-3.63, 4.8, 24.73], [-8.27, 7.75, 25.01], [-0.69, 5.71, 25.03], [-7.64, 6.3, 24.12], [-3.65, 3.03, 24.27], [-4.34, 6.86, 24.07], [-9.17, 9.67, 23.95], [-0.3, 3.69, 23.99], [-13.03, 8.58, 23.55], [-8.98, 6.42, 23.02], [-2.2, 2.82, 23.21], [-6.34, 6.79, 22.96], [-2.14, 7.05, 22.98], [1.46, 2.8, 23.11], [-9.02, 11.46, 22.92]], "relaxed_positions_A": [[-10.76, 8.59, 7.0], [-10.76, 7.11, 6.78], [-9.41, 10.93, 7.42], [-9.41, 9.27, 7.48], [-12.1, 8.72, 9.11], [-9.41, 11.45, 9.07], [-8.07, 10.93, 9.83], [-8.07, 9.27, 9.83], [-10.75, 8.73, 11.39], [-10.75, 7.08, 11.39], [-9.41, 10.92, 12.16], [-9.41, 9.27, 12.16], [-12.1, 8.73, 13.72], [-9.41, 11.45, 13.72], [-8.07, 10.92, 14.49], [-8.07, 9.27, 14.49], [-10.75, 8.73, 16.04], [-10.75, 7.08, 16.04], [-9.41, 10.92, 16.82], [-9.41, 9.27, 16.82], [-12.08, 8.74, 18.4], [-9.42, 11.46, 18.38], [-10.74, 10.92, 19.19], [-10.75, 9.28, 19.2], [-10.73, 8.74, 20.82], [-10.69, 7.09, 20.67], [-9.3, 10.93, 21.46], [-9.4, 9.28, 21.59], [-8.07, 8.59, 7.0], [-8.07, 7.11, 6.78], [-9.41, 6.56, 7.42], [-6.72, 9.27, 7.48], [-9.41, 8.72, 9.11], [-9.41, 7.09, 9.07], [-8.07, 6.56, 9.83], [-5.38, 9.27, 9.83], [-8.07, 8.73, 11.39], [-8.07, 7.08, 11.39], [-9.41, 6.55, 12.16], [-6.72, 9.27, 12.16], [-9.41, 8.73, 13.72], [-9.41, 7.08, 13.72], [-8.07, 6.55, 14.49], [-5.38, 9.27, 14.49], [-8.07, 8.73, 16.04], [-8.07, 7.08, 16.04], [-9.41, 6.55, 16.82], [-6.72, 9.27, 16.82], [-9.42, 8.73, 18.39], [-9.42, 7.08, 18.36], [-8.06, 10.9, 19.14], [-8.1, 9.25, 19.14], [-8.08, 8.68, 20.74], [-8.05, 7.02, 20.7], [-9.38, 6.37, 21.36], [-6.74, 9.19, 21.32], [-5.38, 4.23, 7.0], [-2.69, 7.11, 6.78], [-4.03, 6.56, 7.42], [-4.04, 4.9, 7.48], [-4.03, 8.72, 9.11], [-4.03, 7.09, 9.07], [-2.69, 6.56, 9.83], [-2.69, 4.9, 9.83], [-5.38, 4.37, 11.39], [-2.69, 7.08, 11.39], [-4.03, 6.55, 12.16], [-4.03, 4.9, 12.16], [-4.03, 8.73, 13.72], [-4.03, 7.08, 13.72], [-2.69, 6.55, 14.49], [-2.69, 4.9, 14.49], [-5.38, 4.37, 16.04], [-2.69, 7.08, 16.04], [-4.03, 6.55, 16.82], [-4.03, 4.9, 16.82], [-4.04, 8.73, 18.36], [-4.03, 7.07, 18.35], [-5.41, 6.53, 19.06], [-5.37, 4.89, 19.13], [-5.4, 4.36, 20.75], [-2.69, 7.07, 20.6], [-4.03, 6.39, 20.98], [-4.04, 4.97, 21.48], [-5.38, 8.59, 7.0], [-5.38, 7.11, 6.78], [-6.72, 6.56, 7.42], [-6.72, 4.9, 7.48], [-6.72, 8.72, 9.11], [-6.72, 7.09, 9.07], [-5.38, 6.56, 9.83], [-5.38, 4.9, 9.83], [-5.38, 8.73, 11.39], [-5.38, 7.08, 11.39], [-6.72, 6.55, 12.16], [-6.72, 4.9, 12.16], [-6.72, 8.73, 13.72], [-6.72, 7.08, 13.72], [-5.38, 6.55, 14.49], [-5.38, 4.9, 14.49], [-5.38, 8.73, 16.04], [-5.38, 7.08, 16.04], [-6.72, 6.55, 16.82], [-6.72, 4.9, 16.82], [-6.74, 8.74, 18.38], [-6.74, 7.08, 18.35], [-8.08, 6.52, 19.13], [-5.37, 9.25, 19.1], [-5.4, 8.7, 20.7], [-5.38, 7.04, 20.62], [-6.69, 6.41, 21.35], [-6.75, 4.82, 21.43], [-2.69, 4.23, 7.0], [-2.69, 2.74, 6.78], [-1.35, 6.56, 7.42], [-1.35, 4.9, 7.48], [-4.03, 4.35, 9.11], [-4.03, 2.72, 9.07], [-2.69, 2.19, 9.83], [0.0, 4.9, 9.83], [-2.69, 4.37, 11.39], [-2.69, 2.72, 11.39], [-1.34, 6.55, 12.16], [-1.34, 4.9, 12.16], [-4.03, 4.37, 13.72], [-4.03, 2.72, 13.72], [-2.69, 2.18, 14.49], [0.0, 4.9, 14.49], [-2.69, 4.37, 16.04], [-2.69, 2.72, 16.04], [-1.34, 6.55, 16.82], [-1.34, 4.9, 16.82], [-4.03, 4.37, 18.37], [-4.01, 2.72, 18.35], [-2.66, 6.54, 19.06], [-2.68, 4.9, 19.16], [-2.68, 4.38, 20.82], [-2.75, 2.73, 20.73], [-1.44, 6.48, 21.39], [-1.32, 4.92, 21.55], [-10.76, 12.96, 7.0], [-10.76, 11.48, 6.78], [1.34, 2.2, 7.42], [-12.1, 9.27, 7.48], [1.34, 4.35, 9.11], [1.34, 2.72, 9.07], [-10.76, 10.93, 9.83], [-10.75, 9.27, 9.83], [-10.75, 13.1, 11.39], [-10.75, 11.45, 11.39], [-12.1, 10.92, 12.16], [-12.1, 9.27, 12.16], [1.34, 4.37, 13.72], [1.34, 2.72, 13.72], [-10.75, 10.92, 14.49], [-10.75, 9.27, 14.49], [-10.75, 13.1, 16.04], [-10.75, 11.45, 16.04], [-12.1, 10.92, 16.82], [-12.1, 9.27, 16.82], [1.35, 4.38, 18.39], [1.35, 2.73, 18.4], [0.02, 2.2, 19.18], [0.0, 0.56, 19.17], [0.02, 0.05, 20.72], [-10.72, 11.5, 20.75], [-12.04, 10.96, 21.6], [-12.11, 9.33, 21.54], [-0.0, 4.23, 7.0], [-0.0, 2.74, 6.78], [-1.35, 2.2, 7.42], [1.34, 4.9, 7.48], [-1.34, 4.35, 9.11], [-1.35, 2.72, 9.07], [-0.0, 2.19, 9.83], [0.0, 0.54, 9.83], [0.0, 4.37, 11.39], [0.0, 2.72, 11.39], [-1.34, 2.18, 12.16], [1.34, 4.9, 12.16], [-1.34, 4.37, 13.72], [-1.34, 2.72, 13.72], [0.0, 2.18, 14.49], [0.0, 0.53, 14.49], [0.0, 4.37, 16.04], [0.0, 2.72, 16.04], [-1.34, 2.18, 16.82], [1.34, 4.9, 16.82], [-1.34, 4.37, 18.39], [-1.34, 2.72, 18.4], [-2.7, 2.19, 19.14], [0.01, 4.91, 19.18], [0.01, 4.41, 20.79], [-0.03, 2.76, 20.81], [-1.41, 2.14, 21.32], [1.37, 4.98, 21.56], [-10.18, 9.59, 44.41], [0.03, 1.62, 44.31], [-3.93, 5.09, 44.3], [-5.12, 8.36, 44.31], [-1.13, 5.45, 44.07], [-7.89, 7.78, 44.13], [-11.6, 10.8, 43.42], [-1.68, 1.54, 43.19], [-10.08, 7.81, 43.4], [-5.92, 4.6, 43.04], [-2.62, 5.25, 43.13], [-6.47, 8.24, 43.18], [-2.19, 3.62, 42.41], [-6.97, 9.88, 42.6], [-2.6, 6.92, 42.34], [-6.48, 6.63, 42.21], [1.6, 4.02, 42.14], [-11.22, 9.17, 41.98], [-4.25, 4.99, 41.68], [-4.9, 8.57, 41.67], [-0.13, 2.16, 41.48], [-9.42, 11.09, 41.59], [-0.36, 5.48, 41.3], [-9.02, 7.98, 41.43], [-0.06, 3.8, 40.68], [-9.48, 9.59, 40.65], [-12.87, 8.83, 40.61], [-3.73, 3.24, 40.41], [-8.41, 5.85, 40.45], [-4.76, 6.73, 40.32], [-1.54, 3.81, 39.67], [-7.95, 9.62, 39.7], [1.28, 3.72, 39.5], [-10.81, 9.7, 39.47], [-2.82, 7.06, 39.34], [-6.68, 6.39, 39.32], [-5.34, 8.56, 38.92], [-4.18, 4.87, 38.92], [-9.48, 11.91, 38.77], [-0.04, 1.53, 38.77], [-9.32, 7.39, 38.55], [-0.2, 6.05, 38.55], [-6.11, 4.54, 37.93], [-7.11, 8.02, 37.81], [-2.41, 5.42, 37.81], [-11.48, 11.09, 37.62], [-10.83, 7.42, 37.58], [-1.38, 1.65, 37.58], [-7.83, 10.15, 36.87], [-1.68, 3.3, 36.87], [-10.7, 8.99, 36.69], [1.18, 4.45, 36.69], [-6.39, 6.28, 36.51], [-3.13, 7.16, 36.51], [-9.85, 11.53, 36.21], [0.33, 1.91, 36.21], [-5.53, 8.82, 36.03], [-3.98, 4.62, 36.03], [-8.41, 7.67, 35.84], [-1.11, 5.78, 35.85], [-8.1, 6.02, 35.14], [-4.11, 3.06, 35.13], [-4.76, 6.72, 35.09], [-9.14, 9.79, 34.9], [-0.39, 3.65, 34.9], [-12.83, 8.9, 34.78], [-6.92, 10.41, 34.16], [-2.6, 3.03, 34.16], [-6.77, 5.9, 33.94], [-2.75, 7.54, 33.94], [-10.9, 9.24, 33.8], [1.38, 4.2, 33.8], [0.04, 2.02, 33.4], [-9.56, 11.42, 33.4], [-4.1, 5.36, 33.25], [-5.42, 8.08, 33.25], [-1.25, 5.21, 33.03], [-8.26, 8.23, 33.03], [-11.48, 11.09, 32.41], [-1.73, 1.47, 32.29], [-10.48, 7.61, 32.29], [-6.1, 4.54, 32.1], [-2.76, 5.24, 32.06], [-6.75, 8.2, 32.06], [-2.45, 3.6, 31.35], [-7.06, 9.85, 31.35], [-2.63, 6.8, 31.17], [-6.88, 6.64, 31.17], [1.68, 4.1, 30.99], [-11.2, 9.35, 30.99], [-4.48, 4.98, 30.69], [-5.04, 8.46, 30.69], [-0.16, 2.27, 30.51], [-9.36, 11.17, 30.51], [-0.34, 5.48, 30.32], [-9.17, 7.96, 30.33], [-0.03, 3.84, 29.62], [-9.49, 9.6, 29.61], [-12.83, 8.9, 29.57], [-3.76, 3.24, 29.38], [-8.45, 5.84, 29.38], [-4.76, 6.72, 29.26], [-1.54, 3.87, 28.64], [-7.98, 9.58, 28.64], [1.3, 3.71, 28.42], [-10.82, 9.72, 28.42], [-2.85, 7.1, 28.28], [-6.69, 6.42, 28.29], [-5.3, 8.61, 27.88], [-4.15, 4.9, 27.85], [-9.48, 11.88, 27.76], [-0.13, 1.52, 27.68], [-9.39, 7.43, 27.49], [-0.19, 6.04, 27.59], [-6.07, 4.6, 26.88], [-7.1, 8.08, 26.88], [-2.33, 5.43, 26.82], [-11.59, 10.97, 26.56], [-10.9, 7.38, 26.5], [-1.45, 1.55, 26.47], [-7.77, 10.14, 25.76], [-1.81, 3.29, 25.84], [-10.83, 8.92, 25.52], [1.15, 4.22, 25.74], [-6.02, 6.49, 25.53], [-2.7, 7.29, 25.5], [-9.91, 11.4, 25.3], [0.03, 1.73, 25.1], [-5.0, 8.96, 24.8], [-3.68, 4.8, 24.76], [-8.27, 7.74, 25.02], [-0.72, 5.73, 25.02], [-7.66, 6.29, 24.12], [-3.67, 3.04, 24.26], [-4.37, 6.87, 24.07], [-9.2, 9.65, 23.95], [-0.3, 3.7, 23.96], [-13.03, 8.59, 23.56], [-9.01, 6.41, 23.04], [-2.21, 2.84, 23.22], [-6.36, 6.8, 22.97], [-2.16, 7.07, 22.98], [1.46, 2.77, 23.14], [-9.01, 11.46, 22.94]], "largest_force_eV_per_A": 0.014}, "notes_on_the_results": {"warnings": ["Y₂MoO₆'s bare levels, and so the dipole, are those of its partly filled plane, and may be far from a real surface's. So may the line-up, where the crystals hardly bond.", "The joined cell has rearranged, moving an atom of O in Y₂MoO₆ by 1.5 Å, and another search could end elsewhere."]}, "run_times": ["structure search with the learned potential PET-MAD and D3 (340 atoms): 1,198 s on 16 vCPUs (Intel Xeon).", "r²SCAN+rVV10 potentials and edges of a bulk crystal in our DFT code, 2 runs (4 to 36 atoms): 3 to 29 s each on 16 vCPUs (AMD EPYC, Intel Xeon).", "HSE06 band edges of a bulk crystal in our DFT code (4 atoms): 4 s on 16 vCPUs (AMD EPYC).", "HSE06 band edges of a bulk crystal in our DFT code (36 atoms): 14 s on 60 vCPUs (AMD EPYC).", "r²SCAN+rVV10 relaxation of a slab in our DFT code, 5 runs (144 to 340 atoms): 132 to 1,080 s each on 16 vCPUs (AMD EPYC).", "r²SCAN+rVV10 single point of a slab in our DFT code, 5 runs (144 to 340 atoms): 67 to 725 s each on 16 vCPUs (AMD EPYC, Intel Xeon)."]}